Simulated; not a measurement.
{"property": "local vibrational modes of a defect", "host": "zinc-blende GaAs", "formula": "GaAs", "defect": "As on a site of Ga paired with B on a site of Ga", "symbol": "As_Ga–B_Ga", "charge": "+1", "space_group_of_the_host": "F-43m", "series": ["Local modes of B on a site of Ga paired with another defect, in zinc-blende GaAs", "Local modes of As_Ga–B_Ga in zinc-blende GaAs, by charge", "Local modes of As_Ga–B_Ga(+1) across hosts"], "method": "Every value is calculated by DFT, and not measured, in the plane-wave PAW program VASP 6.6.1, and is in the meta-GGA r²SCAN unless it's under another method's name. The cell has 64 sites, on the lattice of r²SCAN in our DFT code, with a shifted 2×2×2 k-mesh, a cutoff of 500 eV and the PAW files As_GW, B_GW and Ga_d_GW. Its charge has a uniform background, and its forces no correction for that. Each run began with a rough one in PBEsol, from neutral atoms, whose mismatch in charge can set off a BRMIX warning there. The form and spin that it starts from were the lowest at this charge in HSE06, in a search of many sites, shapes and spins in our DFT code, on an earlier build, in which this charge is stable for some Fermi levels. That leaves out states whose carrier spreads into the host's bands. Such a search misses a lower form in about 4% of cases. r²SCAN relaxed that start, and moved the light atom (B#1) by ±0.02 Å along three axes. The other force constants began as the perfect supercell's in r²SCAN, with guessed springs for new bonds. Those that a local mode needs were then calculated, by further moves along it, until at least 95% of it lay along calculated moves. That analysis is by our own code. To compare methods, r²SCAN, the screened hybrid HSE06 and the GGAs PBEsol and RPBE were each set to relax the defect in a cell of 64 sites with one k-point, and to move it there along the highest of those modes, up to three (only the highest of a degenerate set), allowing for a small change in their shape. All keep that one lattice. Each method's own would change its values. There is no dispersion term, spin–orbit coupling, temperature or zero-point expansion of the lattice.", "lab_check": "For modes of heavier atoms, r²SCAN passed a check against 45 measured lines in semiconductors, with none in an oxide. It found no mode for one. Its harmonic values of the rest were 2.0% off on average and 9% at worst, and its changes between defects in one host were 8% off, with the right sign in 269 of the 270 that were over 3%. HSE06 was about 2% off, and PBEsol and RPBE 3 to 4% too low. Over both H and heavier atoms, 45 isotope shifts were 4.6% off. Most of the measured lines were read in abstracts, reviews and tables, and no mode in a gap of the host's bands was among them.", "known_error": "No larger cell was tried in this host. In silicon, a cell of this size with this k-mesh mostly gave wavenumbers up to 3% lower than one of 216 sites, and another structure for H beside Pt or Ag. Harder PAW files at 950 eV changed 115 defects' modes by 0.5% on average and 7% at most. Moving every atom changed three defects' by at most 0.2%. A mode near a band's edge can count as local in one cell and not in another, and one can be missed if it's weakly localised, above all in a gap, or if it lies mostly on a displaced neighbour. Under 1,000 cm⁻¹ HSE06's values, which come from its forces, are now and then rough. ", "definitions": "A local mode here lies outside the perfect crystal's phonon bands (over 1% above their top, or in a gap and 2.5% clear of them), and has at least 30% of its kinetic energy on the light atoms and their neighbours. The defect's other atoms may have modes of their own, which are given apart, and only where they were calculated and lie over 2% above the bands. The point group is that of the atoms within about 3 Å of the defect, to 0.05 Å. Modes that it makes degenerate are given as one, at their mean, since the cell's shape and its k-points can split them, and can lower the point group too. Wavenumbers are harmonic unless they're called anharmonic, and are for each element's commonest isotope. Whether a mode shows in infrared absorption or Raman scattering isn't calculated. A light atom's force constants and own wavenumbers are with every other atom held, along its three principal axes, and aren't lines of a spectrum. Its quartiles are those of the wavenumbers among which its kinetic energy along that axis is shared once all atoms move. Inside the host's bands these are rough, since they rest mostly on the perfect crystal's force constants, and are no sharp lines. A small v is a vacancy.", "structure_in_r²SCAN": {"shape": "One As lies on a 4-fold site of Ga, with 4 As at 2.51 to 2.64 Å. One B lies on a 4-fold site of Ga, with 4 As at 2.15 to 2.17 Å. Those two atoms are 4.01 Å apart.", "point_group": "Cs", "atoms_Å": {"B#1": "0.000 0.000 0.000", "As#2": "-1.201 -1.322 1.202", "As#3": "1.234 -1.275 -1.233", "As#4": "1.234 1.245 1.280", "As#5": "-1.280 1.246 -1.234", "As#6": "-2.836 -0.046 2.837"}, "largest_force_left_eV/Å": 0.004}, "electrons_in_r²SCAN": {"net_spin_μB": 1, "moments_in_the_atoms'_spheres_μB": {"As#2": 0.14, "As#6": 0.08}, "least_gap_within_one_spin_at_the_k_point_eV": 0.86, "energies_of_other_net_spins_above_it_unrelaxed_with_64_sites_and_one_k_point_eV": {"3 μB": 1.69}}, "top_of_the_host's_phonon_bands_in_r²SCAN": "285 cm⁻¹, from the force constants of a perfect cell of 216 sites. Those lack the long-range field of the longest longitudinal optical waves, which may lie higher, or in a gap. Without that field a gap among the optical bands can also close, and a mode in it then isn't listed.", "local_modes": [{"r²SCAN_wavenumber_cm⁻¹": 501, "degeneracy": 1, "lies": "75% above the host's phonon bands", "shares_of_its_kinetic_energy": {"B#1": 0.93}, "moves_for_a_longest_of_1": {"B#1": "0.02 1.00 -0.05", "As#2": "-0.02 -0.04 0.02"}, "changes_of_bonds_with_those_moves": {"B#1–As#2": 0.7, "B#1–As#3": 0.6, "B#1–As#5": -0.63, "B#1–As#4": -0.59}, "direction_of_B#1's_move": "3° from a ⟨100⟩ direction", "isotopes_in_r²SCAN": [{"change": "¹⁰B in place of ¹¹B at B#1", "wavenumber_cm⁻¹": 523, "shift_cm⁻¹": 22.8}], "by_method_with_64_sites_and_one_k_point_cm⁻¹": {"r²SCAN": 516, "HSE06": 543, "PBEsol": 525, "RPBE": 539}, "methods'_range_as_%_of_their_mean": 5.0}, {"r²SCAN_wavenumber_cm⁻¹": 497, "degeneracy": 1, "lies": "74% above the host's phonon bands", "shares_of_its_kinetic_energy": {"B#1": 0.93, "As#4": 0.03, "As#5": 0.02}, "moves_for_a_longest_of_1": {"B#1": "-0.71 -0.02 -0.70", "As#4": "0.04 0.02 0.04", "As#5": "0.04 -0.02 0.04"}, "changes_of_bonds_with_those_moves": {"B#1–As#5": -0.86, "B#1–As#4": 0.89}, "direction_of_B#1's_move": "1° from a ⟨110⟩ direction", "isotopes_in_r²SCAN": [{"change": "¹⁰B in place of ¹¹B at B#1", "wavenumber_cm⁻¹": 519, "shift_cm⁻¹": 22.6}], "by_method_with_64_sites_and_one_k_point_cm⁻¹": {"r²SCAN": 488, "HSE06": 510, "PBEsol": 492, "RPBE": 503}, "methods'_range_as_%_of_their_mean": 4.4}, {"r²SCAN_wavenumber_cm⁻¹": 489, "degeneracy": 1, "lies": "71% above the host's phonon bands", "shares_of_its_kinetic_energy": {"B#1": 0.93, "As#3": 0.03, "As#2": 0.02}, "moves_for_a_longest_of_1": {"B#1": "-0.70 0.05 0.71", "As#2": "0.03 0.03 -0.03", "As#3": "0.04 -0.02 -0.04"}, "changes_of_bonds_with_those_moves": {"B#1–As#2": -0.82, "B#1–As#3": 0.9}, "direction_of_B#1's_move": "3° from a ⟨110⟩ direction", "isotopes_in_r²SCAN": [{"change": "¹⁰B in place of ¹¹B at B#1", "wavenumber_cm⁻¹": 511, "shift_cm⁻¹": 22.2}], "by_method_with_64_sites_and_one_k_point_cm⁻¹": {"r²SCAN": 501, "HSE06": 521, "PBEsol": 503, "RPBE": 514}, "methods'_range_as_%_of_their_mean": 3.8}], "light_atoms_in_r²SCAN": [{"atom": "B#1", "neighbours_Å": {"As#2": 2.153, "As#3": 2.16, "As#5": 2.171, "As#4": 2.171}, "principal_axes": [{"axis": "-0.03 -1.00 0.07", "force_constant_eV/Å²": 9.54, "own_wavenumber_cm⁻¹": 485, "quartiles_cm⁻¹": [500, 500, 500]}, {"axis": "0.71 0.03 0.70", "force_constant_eV/Å²": 9.4, "own_wavenumber_cm⁻¹": 482, "quartiles_cm⁻¹": [500, 500, 500]}, {"axis": "-0.70 0.07 0.71", "force_constant_eV/Å²": 9.1, "own_wavenumber_cm⁻¹": 474, "quartiles_cm⁻¹": [490, 490, 490]}]}], "bonds_by_method_with_64_sites_and_one_k_point_Å": {"mean from B#1 to As#2, As#3, As#5 and As#4": {"r²SCAN": 2.16, "HSE06": 2.151, "PBEsol": 2.151, "RPBE": 2.145}}, "host_crystal": {"primitive_cell_Å": ["2.8340 -2.8341 0.0000", "-2.8340 0.0000 -2.8340", "2.8340 2.8341 0.0000"], "supercell_matrices": {"64 sites": [[2, 4, 2], [2, 0, 2], [2, 0, -2]]}}, "run_times": ["r²SCAN relaxation, force constants and local modes, in VASP, in the small cell, on a 2×2×2 k-mesh (64 atoms): 4,842 s on 32 vCPUs (AMD EPYC).", "r²SCAN relaxation and displacements, in VASP, in the small cell (64 atoms): 1,295 s on 32 vCPUs (AMD EPYC).", "HSE06 relaxation and displacements, in VASP, in the small cell (64 atoms): 3,422 s on 32 vCPUs (Intel Xeon).", "PBEsol relaxation and displacements, in VASP, in the small cell (64 atoms): 533 s on 32 vCPUs (AMD EPYC).", "RPBE relaxation and displacements, in VASP, in the small cell (64 atoms): 734 s on 32 vCPUs (AMD EPYC).", "r²SCAN single point at another spin, in VASP, in the small cell (64 atoms): 115 s on 32 vCPUs (AMD EPYC)."]}